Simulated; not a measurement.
{"formula": "Sr5Ge4", "space_group": "Pnma", "property": "orbital make-up of the electronic states", "method": {"name": "r²SCAN, with Löwdin's projections of the states", "program": "our DFT code", "known_error": "In our tests on 61 crystals, our DFT code and VASP agreed within 0.05 eV on a centre and 1 point on a share nine times in ten, but another choice of orbitals often changes a share by 10 to 60% of itself, and typically moves a centre by 0.1 eV, or by 0.3 for an early metal's d and 0.7 for a metal's p."}, "notes": ["Our DFT code projects the states on free atoms' orbitals, made orthogonal by Löwdin's method, and our own script averages over energy, so counts and shares are approximate.", "A shell's centre is the mean energy of the middle 80% of its filled states, over all its element's atoms, and its marks are the means around their 10% and 90% points. Its count includes its share of the bonds, so a formally empty shell has one too.", "Energies are from the Fermi level, and states are counted down to −17 eV. A shell may have gaps between its marks, so its centre is a mean and needn't be a level. Weight in a distant band can pull a mark far out, and the centre too.", "Densities of states are of both spins, and are converged to about 5%, except beside narrow peaks and in dips. Those at the Fermi level are averaged over about 0.1 eV, so beside a steep edge they take in its tail.", "The rest of the states lies in shells that aren't named, such as most elements' outer s, or in no orbital, as between the atoms. Most metals' empty p shells aren't projected on, so their neighbours' counts and shares take in part of that weight.", "The empty d shell of Sr is projected on for the shares, and not for the counts.", "The d shell of Sr is wide enough to take in part of the neighbours' states, so its weight at the Fermi level can be too high."], "caution": "The crystal's structure or ground state is in some doubt; see the notes after the results.", "structure": {"cell": {"a": 8.136, "b": 16.648, "c": 8.328}, "sites": [["Sr", "4c", 0.1269, 0.25, 0.0103], ["Sr", "8d", 0.0521, 0.6012, 0.6831], ["Sr", "8d", 0.1993, 0.6199, 0.1764], ["Ge", "4c", 0.0108, 0.25, 0.5973], ["Ge", "4c", 0.2296, 0.25, 0.3828], ["Ge", "8d", 0.127, 0.0406, 0.9778]], "relaxed_in": "r²SCAN", "starting_structure": "a guess, made by putting other elements into another crystal's structure, and relaxing or resizing it with learned potentials"}, "values": {"filled_shells": {"Ge 4s": {"electrons_per_atom": 1.6, "centre_eV": -7.67, "lower_mark_eV": -9.2, "upper_mark_eV": -5.4}, "Ge 4p": {"electrons_per_atom": 3.8, "centre_eV": -1.41, "lower_mark_eV": -3.5, "upper_mark_eV": -0.2}}, "states_at_the_fermi_level_per_eV_per_atom": 0.51, "mean_states_per_eV_per_atom_in_ranges_from_the_fermi_level": {"−1.5 to 0 eV": 0.75, "−0.3 to 0 eV": 0.99, "0 to 0.3 eV": 0.48, "0 to 1.5 eV": 0.29}, "shares_at_the_fermi_level_percent": {"Ge 4p": 56, "Sr 4d": 38, "the rest": 5}, "states_at_the_fermi_level_per_eV_per_atom_of_its_element": {"Sr 4d": 0.35, "Ge 4s": 0.004, "Ge 4p": 0.64}}, "ground_state": {"method": "r²SCAN", "program": "our DFT code", "energy_above_hull_meV_per_atom": 34, "magnetic_order": "ferromagnetic", "kind_of_order_is_decided_in_this_method": false}, "notes_on_the_results": {"notes": ["Within 1.5 eV of the Fermi level the density of states, per eV and atom and averaged over about 0.1 eV, is highest (1.13) at −0.20 eV. It stays above half of that from −0.58 to −0.03 eV. Unaveraged, it is under 0.002, as in a gap or a very light band, from about +0.65 to +1.00 eV.", "The remaining notes are on the crystal's structure and ground state.", "The magnetic order is undecided, since the lowest states are too close to rank with confidence. DFT often gives a metal weak moments that the real one lacks, so this one's may not be real."]}, "run_times": {"this_property": ["Our DFT code, r²SCAN single point with density of states, 2 runs (36 atoms, 75 k-points, 256-point k-mesh for the density of states, spin-polarised): 19 to 22 min each on 16 vCPUs (Intel Xeon).", "Of these, the runs added for the analysis of the shells (methods run: r²SCAN) used 5.1 vCPU-hours.", "Of these, the runs added for the analysis of the Fermi level (methods run: r²SCAN) used 6.0 vCPU-hours.", "A calculation may also rest on runs that weren't added for it."]}}